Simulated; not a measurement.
{"material": "Pn-3m Ag₂O(100) on P-3m1 Sm₂O₂S(0001)", "family": "junctions of semiconductors and insulators", "design": {"substrate": "Sm2O2S", "film": "Ag2O", "fit": 1}, "method": "One abrupt interface between two stoichiometric slabs in vacuum, at 0 K, with the film strained to the substrate. Indices are on the axes of each space group's standard setting. Each crystal was relaxed beforehand in r²SCAN+rVV10 in VASP. The learned potential PET-MAD ranked its faces and endings, and with D3 chose the arrangement, and but for magnetic metals and some other magnets set the film's thinning and inner displacements and each slab's far face, which DFT holds as they are. r²SCAN+rVV10 in our DFT code (PAW, 480 eV, dipole correction) relaxed up to 6 Å on each side of the interface, and the same atoms of each slab alone, for up to three pairs of endings. The values are those of the pair with the highest work of separation less the cost of its two cuts, which is the potential's less what the bare slabs gain in DFT. Band edges are those of the unstrained bulk crystals in HSE06, plus any spin–orbit shift from r²SCAN in VASP, lined up by the atoms' potentials in each slab's middle, and followed to the interface along any field there.", "check_against_measurements": {"summary": "The valence offsets were compared with published measurements on 103 pairs, whatever face was measured, and the conduction offsets on 40, many of them derived from measured gaps. They were 0.91 and 0.93 eV off (root mean square). Half of the valence offsets were within 0.38 eV, but 19 missed by over 1 eV, and the worst by 3.9 eV. Sorted afterwards, those with a face that is said to be made neutral by a partly filled plane, or with a warning of a field, did no better than predicting no change, and those with a gap of over 6 eV were about 1.2 eV off. The work and the dipole are unchecked. About a fifth of the library was added after this comparison: most of its magnets, ordered alloys and semimetals, every crystal of over 24 atoms, and those with Pr, Nd or a noble gas.", "properties": {"valence offset": {"bar": "missed, with a mean error in a change of 0.92 eV, against a bar of 0.35 and 1.76 for predicting no change", "least_change_taken_as_resolved": "0.95 eV"}, "conduction offset": {"bar": "missed, with a mean error in a change of 0.70 eV, against a bar of 0.35 and 1.42 for predicting no change", "least_change_taken_as_resolved": "0.95 eV"}}}, "known_limit": "Where our DFT code holds a lanthanide's 4f shell in the core, it uses pslibrary's PAW files with an added f projector. That projector was set by agreement with VASP, so a repeat in VASP isn't wholly independent.", "warnings": ["The 4f electrons of Sm are held in the core, as for a trivalent atom, by pslibrary's PAW files with an added f projector that was set by agreement with VASP.", "Nothing tests how far the two crystals would react in time, or whether this interface could be grown. Other faces, endings or oxygen contents can give very different values."], "caution": "Some of these results are doubtful; see the notes after them.", "substrate": {"formula": "Sm2O2S", "space_group": "P-3m1", "lattice_lengths_A": [3.892, 3.892, 6.72], "face": "(0001)", "cells_in_the_ending": 1, "outer_planes_before_relaxing": "O, Sm at 0.6 Å, S at 2.5 Å", "on_the_relaxed_bare_face": "each element's outermost atom lies at a depth of 0.0 Å for O, 0.6 Å for Sm and 2.5 Å for S", "hse06_gap_eV": 3.93, "r2scan_rvv10_gap_without_spin_orbit_coupling_eV": 3.23, "spin_orbit_coupling_included": true, "bare_ionisation_energy_eV": 5.91, "bare_electron_affinity_eV": 1.97}, "film": {"formula": "Ag2O", "space_group": "Pn-3m", "lattice_lengths_A": [4.729, 4.729, 4.729], "face": "(100)", "cells_in_the_ending": 1, "outer_planes_before_relaxing": "Ag, O at 1.2 Å, Ag₂ at 2.4 Å (the cut goes through a plane of Ag₂, and leaves it partly filled, with Ag)", "on_the_relaxed_bare_face": "each element's outermost atom lies at a depth of 0.0 Å for Ag and 0.1 Å for O", "note": "The lattice lengths are the unstrained crystal's, and the bare levels the strained film's.", "hse06_gap_eV": 1.03, "r2scan_rvv10_gap_without_spin_orbit_coupling_eV": 0.24, "spin_orbit_coupling_included": true, "bare_ionisation_energy_eV": 6.09, "bare_electron_affinity_eV": 5.06}, "fit": "3 cells of Ag₂O(100) on 5 of Sm₂O₂S(0001), with [011] along [1-100], in 65.6 Å² and 165 atoms; the film is strained by +0.8% and −3.0% in the plane and +2.1% along its normal", "values": {"valence_offset_eV": -0.09, "conduction_offset_eV": -2.99, "work_of_separation_J_per_m2": 1.02, "shortest_distance_across_A": 2.19, "interface_dipole_eV": 0.09, "alignment": "between types I and II, as the two valence edges are nearly level"}, "standard_errors": {}, "definitions": {"valence_offset_eV": "The film's valence edge less the substrate's.", "conduction_offset_eV": "The film's conduction edge less the substrate's.", "work_of_separation_J_per_m2": "The energy to part the interface into two relaxed slabs, with the film still strained.", "shortest_distance_across_A": "The shortest distance between an atom of the substrate and one of the film.", "interface_dipole_eV": "How far joining raises the film's levels against the substrate's, from where a common vacuum level puts them."}, "search": ["the learned potential PET-MAD, with D3's dispersion, relaxed 32 placings, and has a work of separation of 1.14 J/m² for this one", "Sm₂O₂S ends, before relaxing and in one cell of its face, in O, Sm at 0.6 Å, S at 2.5 Å", "Ag₂O ends, before relaxing and in one cell of its face, in Ag, O at 1.2 Å, Ag₂ at 2.4 Å (the cut goes through a plane of Ag₂, and leaves it partly filled, with Ag)", "the potential has no spin, and was given Y in place of Sm"], "other_endings": [], "bonding": "shortest distance across 2.19 Å (Ag–O, the film's atom first); contacts within 1.17 times their covalent radii and 0.7 Å of both atoms' shortest: Ag–O 4.6 per nm² at 2.19–2.34 Å, O–Sm 4.6 per nm² at 2.32–2.49 Å", "structure": {"cell_A": [[0.0, 6.741, 0.0], [-9.73, -3.37, 0.0], [0.0, 0.0, 56.0]], "symbols": "O Sm S Sm O O Sm S Sm O O Sm S Sm O O Sm S Sm O O Sm S Sm O O Sm S Sm O O Sm S Sm O O Sm S Sm O O Sm S Sm O O Sm S Sm O O Sm S Sm O O Sm S Sm O O Sm S Sm O O Sm S Sm O O Sm S Sm O Ag O Ag Ag O Ag Ag O Ag Ag O Ag Ag O Ag Ag O Ag Ag O Ag Ag O Ag Ag O Ag Ag O Ag Ag O Ag Ag O Ag Ag O Ag Ag O Ag Ag O Ag Ag O Ag Ag O Ag Ag O Ag Ag O Ag Ag O Ag Ag O Ag Ag O Ag Ag O Ag Ag O Ag Ag O Ag Ag O Ag Ag O Ag Ag O Ag Ag O Ag Ag O Ag", "substrate_atoms": 75, "positions_from_the_learned_potential_A": [[-7.78, 2.25, 7.09], [-5.84, 1.12, 7.65], [-7.79, 0.0, 9.5], [-7.79, 2.25, 11.34], [-5.84, 1.12, 11.88], [-7.78, 2.25, 13.61], [-5.84, 1.12, 14.22], [-7.78, -0.0, 16.11], [-7.78, 2.25, 18.0], [-5.84, 1.12, 18.6], [-7.78, 2.25, 20.33], [-5.84, 1.14, 20.91], [-7.78, 0.04, 22.68], [-7.89, 2.23, 24.66], [-5.9, 1.16, 25.14], [-3.89, 2.25, 7.09], [-1.95, 1.12, 7.65], [-3.89, 0.0, 9.5], [-3.9, 2.25, 11.34], [-1.95, 1.12, 11.88], [-3.89, 2.25, 13.61], [-1.95, 1.12, 14.22], [-3.89, -0.0, 16.11], [-3.89, 2.25, 18.0], [-1.95, 1.12, 18.6], [-3.89, 2.25, 20.33], [-1.96, 1.11, 20.87], [-3.89, 0.03, 22.74], [-3.84, 2.27, 24.74], [-1.77, 0.99, 25.14], [-5.84, -1.12, 7.09], [-3.89, 4.49, 7.65], [-5.84, 3.37, 9.5], [-5.84, -1.13, 11.34], [-3.89, 4.49, 11.88], [-5.84, -1.12, 13.61], [-3.89, 4.49, 14.22], [-5.84, 3.37, 16.11], [-5.84, -1.12, 18.0], [-3.89, 4.49, 18.6], [-5.84, -1.12, 20.33], [-3.92, 4.49, 20.9], [-5.85, 3.39, 22.77], [-5.75, -1.13, 24.78], [-3.75, 4.51, 25.03], [-0.0, 2.25, 7.09], [-7.79, -2.25, 7.65], [-0.0, 0.0, 9.5], [-0.0, 2.25, 11.34], [-7.78, -2.25, 11.88], [-0.0, 2.25, 13.61], [-7.78, -2.25, 14.22], [0.0, 0.0, 16.11], [-0.0, 2.25, 18.0], [-7.78, -2.25, 18.6], [-0.0, 2.25, 20.33], [-7.77, -2.24, 20.9], [-9.72, 3.35, 22.65], [-0.01, 2.29, 24.36], [-7.88, -2.12, 25.0], [-1.95, 5.62, 7.09], [-0.0, 4.49, 7.65], [-1.95, 3.37, 9.5], [-1.95, 5.62, 11.34], [-0.0, 4.49, 11.88], [-1.95, 5.62, 13.61], [-0.0, 4.49, 14.22], [-1.95, 3.37, 16.11], [-1.95, 5.62, 18.0], [-0.0, 4.49, 18.6], [-1.95, 5.62, 20.33], [-9.72, 1.12, 20.87], [-1.98, 3.32, 22.65], [-1.96, 5.53, 24.39], [-0.11, 4.41, 25.04], [-4.27, -0.96, 48.91], [-2.13, 5.79, 48.61], [-2.39, 4.21, 47.34], [-2.39, 0.63, 47.35], [-2.57, 2.42, 46.28], [-4.21, -0.95, 45.0], [-0.94, 5.79, 45.0], [-2.57, 5.8, 43.74], [-2.58, 4.11, 42.58], [-2.57, 0.74, 42.58], [-2.58, 2.42, 41.41], [-4.2, -0.94, 40.17], [-0.95, 5.79, 40.16], [-2.57, 5.8, 38.91], [-2.58, 4.11, 37.75], [-2.57, 0.74, 37.75], [-2.58, 2.42, 36.58], [-4.2, -0.94, 35.34], [-0.95, 5.79, 35.33], [-2.57, 5.8, 34.09], [-2.58, 4.11, 32.92], [-2.57, 0.74, 32.92], [-2.58, 2.42, 31.76], [-4.05, -0.9, 30.6], [-1.0, 5.62, 30.5], [-2.53, 5.73, 29.13], [-3.09, 4.03, 28.0], [-2.97, 0.76, 28.08], [-3.68, 2.33, 26.95], [-0.53, 0.19, 26.76], [-1.03, 2.42, 48.91], [-8.62, -0.95, 48.61], [-8.88, -2.53, 47.34], [-8.88, 0.63, 47.35], [-9.06, 2.42, 46.28], [-0.96, 2.42, 45.0], [-7.43, -0.95, 45.0], [-9.06, -0.94, 43.74], [-9.07, -2.63, 42.58], [-9.06, 0.74, 42.58], [-9.06, 2.42, 41.41], [-0.95, 2.43, 40.17], [-7.44, -0.95, 40.16], [-9.06, -0.94, 38.91], [-9.07, -2.63, 37.75], [-9.06, 0.74, 37.75], [-9.06, 2.42, 36.58], [-0.95, 2.43, 35.34], [-7.44, -0.95, 35.33], [-9.06, -0.94, 34.09], [-9.07, -2.63, 32.92], [-9.06, 0.74, 32.92], [-9.06, 2.42, 31.76], [-1.03, 2.52, 30.37], [-7.6, -0.81, 30.61], [-9.12, -0.78, 29.09], [-8.82, -3.04, 29.14], [-8.88, 1.06, 28.11], [-8.23, 2.63, 26.93], [-8.08, -1.35, 27.05], [-7.51, 2.42, 48.91], [-5.37, 2.42, 48.61], [-5.63, 0.84, 47.34], [-5.64, 4.0, 47.35], [-5.82, -0.95, 46.28], [-7.45, 2.42, 45.0], [-4.19, 2.42, 45.0], [-5.82, 2.43, 43.74], [-5.82, 0.74, 42.58], [-5.82, 4.11, 42.58], [-5.82, -0.95, 41.41], [-7.44, 2.43, 40.17], [-4.19, 2.42, 40.16], [-5.82, 2.43, 38.91], [-5.82, 0.74, 37.75], [-5.82, 4.11, 37.75], [-5.82, -0.95, 36.58], [-7.44, 2.43, 35.34], [-4.19, 2.42, 35.33], [-5.82, 2.43, 34.09], [-5.82, 0.74, 32.92], [-5.82, 4.11, 32.92], [-5.82, -0.95, 31.76], [-7.3, 2.11, 30.73], [-4.2, 2.19, 30.53], [-5.83, 1.95, 29.33], [-5.79, 0.18, 28.19], [-5.84, 4.27, 29.12], [-5.75, -1.49, 26.98], [-5.93, 2.71, 26.93]], "relaxed_positions_A": [[-7.78, 2.25, 7.09], [-5.84, 1.12, 7.65], [-7.79, 0.0, 9.5], [-7.79, 2.25, 11.34], [-5.84, 1.12, 11.88], [-7.78, 2.25, 13.61], [-5.84, 1.12, 14.22], [-7.78, 0.0, 16.11], [-7.78, 2.25, 18.0], [-5.84, 1.12, 18.6], [-7.78, 2.25, 20.33], [-5.84, 1.14, 20.95], [-7.76, 0.03, 22.82], [-7.87, 2.24, 24.79], [-5.88, 1.17, 25.36], [-3.89, 2.25, 7.09], [-1.95, 1.12, 7.65], [-3.89, 0.0, 9.5], [-3.9, 2.25, 11.34], [-1.95, 1.12, 11.88], [-3.89, 2.25, 13.61], [-1.95, 1.12, 14.22], [-3.89, 0.0, 16.11], [-3.89, 2.25, 18.0], [-1.95, 1.12, 18.6], [-3.89, 2.25, 20.33], [-1.95, 1.11, 20.92], [-3.9, 0.03, 22.84], [-3.83, 2.25, 24.87], [-1.8, 0.99, 25.33], [-5.84, -1.12, 7.09], [-3.89, 4.49, 7.65], [-5.84, 3.37, 9.5], [-5.84, -1.13, 11.34], [-3.89, 4.49, 11.88], [-5.84, -1.12, 13.61], [-3.89, 4.49, 14.22], [-5.84, 3.37, 16.11], [-5.84, -1.12, 18.0], [-3.89, 4.49, 18.6], [-5.84, -1.12, 20.33], [-3.91, 4.49, 20.94], [-5.84, 3.38, 22.89], [-5.76, -1.13, 24.89], [-3.78, 4.51, 25.24], [-0.0, 2.25, 7.09], [-7.79, -2.25, 7.65], [-0.0, 0.0, 9.5], [-0.0, 2.25, 11.34], [-7.78, -2.25, 11.88], [0.0, 2.25, 13.61], [-7.78, -2.25, 14.22], [0.0, 0.0, 16.11], [0.0, 2.25, 18.0], [-7.78, -2.25, 18.6], [0.0, 2.25, 20.33], [-7.77, -2.25, 20.94], [-9.71, 3.35, 22.77], [-0.02, 2.29, 24.51], [-7.86, -2.15, 25.2], [-1.95, 5.62, 7.09], [-0.0, 4.49, 7.65], [-1.95, 3.37, 9.5], [-1.95, 5.62, 11.34], [0.0, 4.49, 11.88], [-1.95, 5.62, 13.61], [0.0, 4.49, 14.22], [-1.95, 3.37, 16.11], [-1.95, 5.62, 18.0], [0.0, 4.49, 18.6], [-1.95, 5.62, 20.33], [-9.72, 1.12, 20.92], [-1.98, 3.32, 22.77], [-1.96, 5.54, 24.53], [-0.09, 4.43, 25.25], [-4.25, -0.96, 49.1], [-2.11, 5.78, 48.81], [-2.37, 4.2, 47.54], [-2.38, 0.62, 47.54], [-2.56, 2.41, 46.48], [-4.19, -0.96, 45.19], [-0.93, 5.78, 45.2], [-2.56, 5.79, 43.94], [-2.56, 4.1, 42.77], [-2.56, 0.73, 42.77], [-2.56, 2.42, 41.61], [-4.18, -0.95, 40.36], [-0.93, 5.78, 40.35], [-2.56, 5.79, 39.11], [-2.56, 4.1, 37.94], [-2.56, 0.73, 37.94], [-2.56, 2.42, 36.78], [-4.18, -0.95, 35.53], [-0.93, 5.78, 35.52], [-2.56, 5.79, 34.28], [-2.56, 4.1, 33.12], [-2.56, 0.73, 33.11], [-2.56, 2.42, 31.95], [-4.04, -0.9, 30.78], [-0.98, 5.67, 30.7], [-2.51, 5.72, 29.33], [-3.07, 4.0, 28.25], [-2.97, 0.75, 28.3], [-3.65, 2.33, 27.18], [-0.56, 0.2, 26.95], [-1.01, 2.41, 49.1], [-8.6, -0.96, 48.81], [-8.86, -2.54, 47.54], [-8.86, 0.62, 47.54], [-9.04, 2.41, 46.48], [-0.95, 2.41, 45.19], [-7.41, -0.96, 45.2], [-9.04, -0.95, 43.94], [-9.05, -2.64, 42.77], [-9.04, 0.73, 42.77], [-9.05, 2.42, 41.61], [-0.94, 2.42, 40.36], [-7.42, -0.96, 40.35], [-9.04, -0.95, 39.11], [-9.05, -2.64, 37.94], [-9.04, 0.73, 37.94], [-9.05, 2.42, 36.78], [-0.94, 2.42, 35.53], [-7.42, -0.96, 35.52], [-9.04, -0.95, 34.28], [-9.05, -2.64, 33.12], [-9.04, 0.73, 33.11], [-9.05, 2.42, 31.95], [-1.02, 2.52, 30.56], [-7.58, -0.81, 30.8], [-9.11, -0.75, 29.32], [-8.77, -3.01, 29.29], [-8.84, 1.07, 28.32], [-8.25, 2.69, 27.21], [-8.11, -1.34, 27.22], [-7.5, 2.41, 49.1], [-5.36, 2.41, 48.81], [-5.62, 0.83, 47.54], [-5.62, 3.99, 47.54], [-5.8, -0.96, 46.48], [-7.43, 2.41, 45.19], [-4.17, 2.41, 45.2], [-5.8, 2.42, 43.94], [-5.81, 0.73, 42.77], [-5.8, 4.1, 42.77], [-5.8, -0.95, 41.61], [-7.42, 2.42, 40.36], [-4.18, 2.41, 40.35], [-5.8, 2.42, 39.11], [-5.81, 0.73, 37.94], [-5.8, 4.1, 37.94], [-5.8, -0.95, 36.78], [-7.42, 2.42, 35.53], [-4.18, 2.41, 35.52], [-5.8, 2.42, 34.28], [-5.81, 0.73, 33.12], [-5.8, 4.1, 33.11], [-5.8, -0.95, 31.95], [-7.29, 2.13, 30.92], [-4.19, 2.19, 30.74], [-5.82, 1.95, 29.53], [-5.81, 0.17, 28.41], [-5.82, 4.26, 29.31], [-5.79, -1.52, 27.23], [-5.92, 2.73, 27.11]], "largest_force_eV_per_A": 0.044}, "notes_on_the_results": {"warnings": ["Alone, the slab of Sm₂O₂S carries a field, by which its bare levels were moved 0.14 eV.", "Ag₂O's bare levels, and so the dipole, are those of its partly filled plane, and may be far from a real surface's. So may the line-up, where the crystals hardly bond.", "The joined cell has rearranged, moving an atom of Ag in Ag₂O by 2.2 Å, and another search could end elsewhere.", "Alone, the slab of Ag₂O has rearranged, moving an atom of Ag by 2.3 Å. Its bare levels are that slab's, and the work is measured against it."]}, "run_times": ["structure search with the learned potential PET-MAD and D3 (165 atoms): 260 s on 16 vCPUs (Intel Xeon).", "r²SCAN+rVV10 potentials and edges of a bulk crystal in our DFT code, 2 runs (5 to 6 atoms): 4 to 7 s each on 16 vCPUs (AMD EPYC).", "HSE06 band edges of a bulk crystal in our DFT code (5 atoms): 22 s on 16 vCPUs (AMD EPYC).", "HSE06 band edges of a bulk crystal in our DFT code (6 atoms): 6 s on 16 vCPUs (AMD EPYC).", "r²SCAN+rVV10 relaxation of a slab in our DFT code, 3 runs (75 to 165 atoms): 69 to 2,886 s each on 16 vCPUs (AMD EPYC, Intel Xeon).", "r²SCAN+rVV10 single point of a slab in our DFT code, 3 runs (75 to 165 atoms): 49 to 322 s each on 16 vCPUs (AMD EPYC, Intel Xeon)."]}